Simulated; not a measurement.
{"property": "nucleation of a metal on a surface: a small cluster, flat against heaped", "metal": "Ta", "atoms": 3, "substrate": "α-cristobalite SiO₂(101) with 2.4 OSiMe₃ and 2.4 OH per nm²", "series": ["Ta clusters on α-cristobalite SiO₂(101) with 2.4 OSiMe₃ and 2.4 OH per nm², by the number of atoms", "Clusters of 3 atoms on α-cristobalite SiO₂(101) with 2.4 OSiMe₃ and 2.4 OH per nm², by the metal", "Clusters of 3 Ta atoms, by the substrate"], "slab": "The slab was cut from the bulk crystal, with two sheets of tetrahedra. Its lowest layers are held at the bulk's places, and their cut bonds are capped with H. Its top was annealed with the learned potential PET-MAD-S 1.6, and r²SCAN+rVV10 then chose among several forms. SiMe₃ took the place of H in half of the silanols. Its cell has 160 atoms. The groups are crowded, and this is one of several ways to place them.", "method": "Plane-wave PAW DFT, with a dipole correction, a 2×2 k-mesh and 0.03 eV of Gaussian smearing, from which the energies are extrapolated to none. r²SCAN+rVV10 (cutoff 570 eV) chose the structures. PBEsol (510 eV) and rev-vdW-DF2 (510 eV) relaxed those again wherever they give a value, with no wider search. All are on r²SCAN+rVV10's lattice. In the DFT code each final energy had a search for lower electronic states with collinear spins, which doesn't try every magnetic order. There is no spin–orbit, zero-point or thermal term, and no vibrations were calculated. The free atom is in each method's lowest state, which needn't be the real atom's.", "search": "The learned potentials PET-MAD-S v1.6.0 and PET-OMat-S v1.0.0 (with D3) and a third one relaxed 474 random, grown and altered starts, some of them as deep as the lone adatom, and any that split or came within 4.3 Å of its periodic image was dropped. r²SCAN+rVV10 at 450 eV on a 1×1 k-mesh shifted off Γ began to relax 36 of their low structures, and went on with 21, of which 7 had the full settings. A potential also chose some of the relaxations' steps, but every structure here ends on DFT's own forces (at most 0.06 eV/Å, or 0.08 in the other relaxed methods).", "definitions": "A cluster is heaped if an atom sits on top of others, or stands over 1.2 Å above one and clearly further from the slab, so an upright one counts. Any other is called flat, and can be tilted, puckered or even three-dimensional. Either may be a saddle. One under which a bond of the slab has parted counts apart, as reacted. Reactions, alloying and defects weren't searched for. But for their difference, the energies are of the lower of flat and heaped, and a positive binding is a gain.", "known_errors": "This method missed our own marks against measurements. In r²SCAN+rVV10, dimers' binding on metals had a median error of 47% (0.09 eV; always guessing the measured median gives 34%), too strong in 6 of 14, with the right sign in 10 of 11 changes over 0.1 eV. Lone atoms' binding, nearly all on metals, had a median error of 26% (0.53 eV; always guessing the measured median gives 15%), too strong in 21 of 26, with the right sign in 48 of 62 changes over 0.1 eV. Whether the flat cluster of six is the lower gave the observed wetting in 50 of 59 pairs, and wrongly said 'wets' in 9 and 'does not wet' in 0, while guessing that metals alone are wetted gets 50. No nitride, silica or passivated face was among these. A search of twice the effort from another seed, on 25 random pairs of this sort, ended over 0.1 eV lower for 8 of 129 structures and as much higher for 1 (by at most 1.2 eV, or 11% of that one's binding against free atoms). It found 6 forms that the first hadn't, and missed 3. With a denser mesh (and a metal one layer thicker) or a wider sheet, the binding per atom of 12 clusters of four against free atoms moved by at most 0.09 eV (2%). Heaped less flat moved by at most 0.11 eV (10% of its mean size), but for one case whose new search missed the lowest heap, by 2.0 eV.", "doubts": ["Some of these results are doubtful; see the notes after them."], "note": "Its flat form's atoms differ in height by 1.6 Å, so that form isn't a level layer.", "energies_eV": {"heaped less flat, for the whole cluster (positive if flat is lower)": {"r²SCAN+rVV10": -0.31, "rev-vdW-DF2": -0.27}, "binding per atom, against lone adatoms": {"r²SCAN+rVV10": 3.12, "rev-vdW-DF2": 3.41}, "binding of the last atom, against a lone adatom": {"r²SCAN+rVV10": 4.73, "rev-vdW-DF2": 5.24}, "energy per atom over the bulk metal": {"r²SCAN+rVV10": 4.35, "rev-vdW-DF2": 4.18}, "binding per atom, against free atoms": {"r²SCAN+rVV10": 3.95, "rev-vdW-DF2": 4.08}}, "agreement_on_the_sign": {"heaped less flat, for the whole cluster (positive if flat is lower)": "all 2 methods agree", "binding per atom, against lone adatoms": "all 2 methods agree"}, "changes_of_form": ["In PBEsol the flat cluster reacted with the surface.", "In PBEsol the heaped cluster reacted with the surface.", "Of the flat structures that r²SCAN+rVV10 followed, 1 became heaped and 8 reacted with the surface. So the one that is given may be barely stable, or a saddle."], "reacted_over_the_lowest_intact_in_r²SCAN+rVV10_eV": -4.62, "structures_in_r²SCAN+rVV10": {"surface_cell_ang": [[12.86, 0.0], [-2.05, 12.69]], "flat": {"shape": "planar", "raised_atoms": 0, "distances_between_neighbours_ang": [2.44, 2.48, 2.51], "each_atom's_nearest_in_the_slab_ang": ["O 2.08, H 2.12, H 2.38", "H 2.13, O 2.24, H 2.29", "H 2.07, C 2.70"], "heights_over_the_clean_slab's_highest_atom_but_H_ang": [-2.0, -2.51, -0.94], "largest_move_of_a_slab_atom_but_H_ang": 1.62, "bader_charge_e": 1.23, "atoms'_Hirshfeld_moments_muB": [0.0, 0.1, 0.7], "moment_of_the_cell_muB": 1.0, "highest_filled_and_lowest_empty_level_on_the_mesh_from_the_vacuum_eV": [-2.55, -1.71], "binding_within_the_cluster_lifted_off_and_frozen_eV": 9.3, "binding_of_that_frozen_cluster_to_the_slab_eV": 2.25, "distance_to_its_periodic_image_ang": 10.7, "atoms_from_its_middle_ang": ["Ta -1.18 0.83 -0.18", "Ta 0.12 -1.22 -0.69", "Ta 1.06 0.39 0.88"], "nearest_slab_atoms_ang": ["H 1.43 2.14 -0.18", "O -0.68 2.23 -1.64", "H -2.64 -0.65 0.20", "H -1.23 -1.92 0.80", "O 0.70 -0.88 -2.83", "H 0.17 -3.10 0.62", "H -3.02 0.80 1.33", "Si -0.08 0.73 -2.56", "C -0.83 -2.94 1.04", "C -3.29 -0.23 1.04", "C 1.99 2.89 0.45", "H 1.49 3.03 1.41", "H -0.23 3.07 -1.50", "O 0.02 -3.35 -2.51", "H 3.88 0.48 1.83", "H 3.05 -1.24 -1.26", "Si 0.79 -2.33 -3.54", "H -3.09 -0.86 1.91", "H -0.64 3.62 1.55", "H -0.65 -2.89 2.12"]}, "heaped": {"shape": "planar", "raised_atoms": 1, "distances_between_neighbours_ang": [2.45, 2.49, 2.5], "each_atom's_nearest_in_the_slab_ang": ["O 2.27", "O 2.10, H 2.16, H 2.26", "H 1.95, C 2.54"], "heights_over_the_clean_slab's_highest_atom_but_H_ang": [-2.59, -1.99, -0.72], "largest_move_of_a_slab_atom_but_H_ang": 1.12, "bader_charge_e": 1.25, "atoms'_Hirshfeld_moments_muB": [0.7, 0.1, 0.1], "moment_of_the_cell_muB": 1.0, "highest_filled_and_lowest_empty_level_on_the_mesh_from_the_vacuum_eV": [-2.89, -1.86], "binding_within_the_cluster_lifted_off_and_frozen_eV": 9.28, "binding_of_that_frozen_cluster_to_the_slab_eV": 2.58, "distance_to_its_periodic_image_ang": 10.8, "atoms_from_its_middle_ang": ["Ta 0.34 -1.11 -0.82", "Ta -1.24 0.67 -0.23", "Ta 0.90 0.43 1.05"], "nearest_slab_atoms_ang": ["H 0.64 2.22 0.33", "O -0.83 2.15 -1.66", "H -2.73 -0.81 0.26", "H -3.08 0.86 1.06", "O 0.81 -0.74 -3.02", "C 1.58 2.85 0.65", "C -3.38 -0.21 0.96", "O -0.16 -3.06 -2.51", "Si -0.14 0.77 -2.63", "H 3.53 0.07 1.42", "H 3.11 -1.09 -1.31", "H -0.53 3.07 -1.60", "H 1.36 3.27 1.64", "Si 0.71 -2.22 -3.63", "C 3.85 1.08 1.72", "H 3.42 1.29 2.71", "H -3.22 -0.65 1.94", "Si 3.39 2.41 0.50"]}, "reacted": {"shape": "planar", "distances_between_neighbours_ang": [2.48, 2.55, 2.87], "each_atom's_nearest_in_the_slab_ang": ["H 1.91, O 2.34, O 2.46", "H 1.86, H 1.90, O 1.90", "O 1.91, C 2.18"], "heights_over_the_clean_slab's_highest_atom_but_H_ang": [-2.64, -2.09, -2.36], "slab_bonds_parted": {"C–H": 1, "H–O": 1, "O–Si": 1}, "largest_move_of_a_slab_atom_but_H_ang": 2.59, "bader_charge_e": 3.43, "atoms'_Hirshfeld_moments_muB": [0.8, 0.0, 0.0], "moment_of_the_cell_muB": 1.0, "highest_filled_and_lowest_empty_level_on_the_mesh_from_the_vacuum_eV": [-2.8, -1.92], "distance_to_its_periodic_image_ang": 10.1, "atoms_from_its_middle_ang": ["Ta 1.34 -0.17 -0.28", "Ta -0.51 1.50 0.27", "Ta -0.83 -1.33 0.00"], "nearest_slab_atoms_ang": ["H -1.11 3.14 -0.35", "H 0.95 0.85 1.29", "O -1.89 0.20 0.43", "C -0.95 -2.65 1.74", "O -0.54 -2.41 -1.93", "O 0.92 -0.23 -2.58", "O 3.33 -1.38 -1.05", "Si -0.15 1.13 -2.16", "H 1.12 2.81 1.74", "H -1.54 -2.08 2.46", "H -0.02 -2.95 2.23", "H 1.18 3.87 0.29", "H 4.07 -1.37 -0.42", "O -1.82 -4.16 -0.51", "Si -1.75 -3.58 -1.99", "C 1.66 3.62 1.23", "Si -1.95 -4.12 1.16", "Si 0.58 -1.76 -2.99", "H 0.68 -4.18 0.25", "O 3.58 2.25 -0.40"]}}, "lone_adatom": {"binding_against_the_free_atom_eV": {"r²SCAN+rVV10": 0.84, "PBEsol": 0.85, "rev-vdW-DF2": 0.66}, "in_r²SCAN+rVV10": {"each_atom's_nearest_in_the_slab_ang": ["O 2.26"], "heights_over_the_clean_slab's_highest_atom_but_H_ang": [-1.78], "largest_move_of_a_slab_atom_but_H_ang": 0.27, "bader_charge_e": 0.21, "atoms'_Hirshfeld_moments_muB": [2.8], "moment_of_the_cell_muB": 3.0, "highest_filled_and_lowest_empty_level_on_the_mesh_from_the_vacuum_eV": [-3.28, -2.06]}}, "free_atom's_unpaired_electrons": {"r²SCAN+rVV10": 3.0, "PBEsol": 3.0, "rev-vdW-DF2": 3.0, "HSE06+D3(BJ)": 3.0}, "bulk_metal_cohesive_energy_eV": {"r²SCAN+rVV10": 8.3, "PBEsol": 8.93, "rev-vdW-DF2": 8.26}, "clean_slab_in_r²SCAN+rVV10": {"band_edges_from_the_vacuum_on_a_2x2_mesh_through_Gamma_eV": [-6.86, -0.93]}, "other_runs": "Those of the lone adatom, the clean slab and the other references are in this pair's record of two atoms, and each smaller cluster's in its own.", "notes_on_the_results": {"doubts": ["The lone adatom lies 1.8 Å below the slab's highest atom but H, and so in the surface or a hollow of it.", "Under the flat cluster of 2, a slab atom over 4.5 Å away moved by 0.8 Å, so its energy may include a change of the surface itself.", "An atom of the flat cluster of 2 lies 2.7 Å below the slab's highest atom but H, and so in the surface or a hollow of it.", "Under the heaped cluster of 2, a slab atom over 4.5 Å away moved by 1.8 Å, so its energy may include a change of the surface itself.", "An atom of the heaped cluster of 2 lies 1.9 Å below the slab's highest atom but H, and so in the surface or a hollow of it.", "Under the flat cluster, a slab atom over 4.5 Å away moved by 1.6 Å, so its energy may include a change of the surface itself.", "An atom of the flat cluster lies 2.5 Å below the slab's highest atom but H, and so in the surface or a hollow of it.", "An atom of the heaped cluster lies 2.6 Å below the slab's highest atom but H, and so in the surface or a hollow of it.", "With 1, 2 and 3 Ta a reacted structure lies lower in r²SCAN+rVV10, so the intact ones that the energies use are only metastable."]}, "run_times": ["relaxations with a learned potential, and not DFT, 4 runs (163 atoms): 2 to 32 s each on one shared H100.", "search for a cluster's structures on the learned potential PET-MAD-S v1.6.0 (163 atoms): 2,779 s on 8 vCPUs (AMD EPYC).", "search for a cluster's structures on the learned potential PET-OMat-S v1.0.0 (163 atoms): 2,265 s on 8 vCPUs (AMD EPYC).", "r²SCAN+rVV10 points of a first look at a cluster, in the DFT code, 12 runs (163 atoms): 16 to 37 s each on one H100.", "r²SCAN+rVV10 points of a first look at a cluster (first steps chosen on PET-MAD-S v1.6.0, corrected to them), in the DFT code, 11 runs (163 atoms): 26 to 63 s each on one H100.", "r²SCAN+rVV10 points of a first look at a cluster (first steps chosen on PET-OMat-S v1.0.0, corrected to them), in the DFT code, 12 runs (163 atoms): 26 to 38 s each on one H100.", "r²SCAN+rVV10 points that relax a cluster (first steps chosen on PET-OMat-S v1.0.0, corrected to them), in the DFT code, 11 runs (163 atoms): 44 to 99 s each on one H100.", "r²SCAN+rVV10 points that relax a cluster (first steps chosen on PET-MAD-S v1.6.0, corrected to them), in the DFT code, 6 runs (163 atoms): 22 to 120 s each on one H100.", "r²SCAN+rVV10 points that relax a cluster, in the DFT code, 4 runs (163 atoms): 18 to 71 s each on one H100.", "r²SCAN+rVV10 points that relax a cluster, with the search for lower states (first steps chosen on PET-MAD-S v1.6.0, corrected to them), in the DFT code, 3 runs (163 atoms): 40 to 62 s each on one H100.", "r²SCAN+rVV10 points that relax a cluster, with the search for lower states, in the DFT code, 2 runs (163 atoms): 55 to 58 s each on one H100.", "search for a cluster's structures at the lone adatom's depth, on the learned potential PET-MAD-S v1.6.0, 3 runs (163 atoms): 706 to 790 s each on 16 vCPUs (AMD EPYC).", "search for a cluster's structures at the lone adatom's depth, on the learned potential PET-OMat-S v1.0.0, 3 runs (163 atoms): 417 to 794 s each on 16 vCPUs (AMD EPYC, Intel Xeon).", "r²SCAN+rVV10 points that relax a cluster, with the search for lower states (first steps chosen on PET-OMat-S v1.0.0, corrected to them), in the DFT code, 2 runs (163 atoms): 64 to 85 s each on one H100.", "PBEsol points that relax a cluster, with the search for lower states (first steps chosen on PET-MAD-S v1.6.0, corrected to them), in the DFT code (163 atoms): 104 s on one H100.", "PBEsol points that relax a cluster, with the search for lower states, in the DFT code, 2 runs (163 atoms): 20 to 44 s each on one H100.", "rev-vdW-DF2 points that relax a cluster, with the search for lower states (first steps chosen on PET-MAD-S v1.6.0, corrected to them), in the DFT code (163 atoms): 98 s on one H100.", "r²SCAN+rVV10 single points of a cluster lifted off its slab, with the search for lower states, in the DFT code, 2 runs (3 atoms): 19 to 25 s each on one H100.", "PBEsol points that relax a cluster, with the search for lower states (first steps chosen on PET-OMat-S v1.0.0, corrected to them), in the DFT code (163 atoms): 125 s on one H100.", "rev-vdW-DF2 points that relax a cluster, with the search for lower states (first steps chosen on PET-OMat-S v1.0.0, corrected to them), in the DFT code (163 atoms): 64 s on one H100."]}